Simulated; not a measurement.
{"material": "P3₁21 Te(10-10) on Pca2₁ HfO₂(110)", "family": "junctions of semiconductors and insulators", "design": {"substrate": "HfO2 Pca2_1", "film": "Te", "fit": 1}, "method": "One abrupt interface between two stoichiometric slabs in vacuum, at 0 K, with the film strained to the substrate. Indices are on the axes of each space group's standard setting. Each crystal was relaxed beforehand in r²SCAN+rVV10 in VASP. The learned potential PET-MAD ranked its faces and endings, and with D3 chose the arrangement, and but for magnetic metals and some other magnets set the film's thinning and inner displacements and each slab's far face, which DFT holds as they are. r²SCAN+rVV10 in our DFT code (PAW, 480 eV, dipole correction) relaxed up to 6 Å on each side of the interface, and the same atoms of each slab alone, for up to three pairs of endings. The values are those of the pair with the highest work of separation less the cost of its two cuts, which is the potential's less what the bare slabs gain in DFT. Band edges are those of the unstrained bulk crystals in HSE06, plus any spin–orbit shift from r²SCAN in VASP, lined up by the atoms' potentials in each slab's middle, and followed to the interface along any field there.", "check_against_measurements": {"summary": "The valence offsets were compared with published measurements on 103 pairs, whatever face was measured, and the conduction offsets on 40, many of them derived from measured gaps. They were 0.91 and 0.93 eV off (root mean square). Half of the valence offsets were within 0.38 eV, but 19 missed by over 1 eV, and the worst by 3.9 eV. Sorted afterwards, those with a face that is said to be made neutral by a partly filled plane, or with a warning of a field, did no better than predicting no change, and those with a gap of over 6 eV were about 1.2 eV off. The work and the dipole are unchecked. About a fifth of the library was added after this comparison: most of its magnets, ordered alloys and semimetals, every crystal of over 24 atoms, and those with Pr, Nd or a noble gas.", "properties": {"valence offset": {"bar": "missed, with a mean error in a change of 0.92 eV, against a bar of 0.35 and 1.76 for predicting no change", "least_change_taken_as_resolved": "0.95 eV"}, "conduction offset": {"bar": "missed, with a mean error in a change of 0.70 eV, against a bar of 0.35 and 1.42 for predicting no change", "least_change_taken_as_resolved": "0.95 eV"}}}, "warnings": ["Nothing tests how far the two crystals would react in time, or whether this interface could be grown. Other faces, endings or oxygen contents can give very different values."], "caution": "Some of these results are doubtful; see the notes after them.", "substrate": {"formula": "HfO2", "space_group": "Pca2_1", "lattice_lengths_A": [5.223, 5.015, 5.037], "face": "(110)", "cells_in_the_ending": 1, "outer_planes_before_relaxing": "HfO₃, Hf at 0.4 Å, O at 0.9 Å, O at 1.3 Å", "on_the_relaxed_bare_face": "each element's outermost atom lies at a depth of 0.0 Å for O and 0.4 Å for Hf", "hse06_gap_eV": 6.04, "r2scan_rvv10_gap_without_spin_orbit_coupling_eV": 4.95, "spin_orbit_coupling_included": true, "bare_ionisation_energy_eV": 7.11, "bare_electron_affinity_eV": 1.07}, "film": {"formula": "Te", "space_group": "P3_121", "lattice_lengths_A": [4.467, 4.467, 5.95], "face": "(10-10)", "cells_in_the_ending": 1, "outer_planes_before_relaxing": "Te, Te at 1.0 Å, Te at 2.1 Å", "note": "The lattice lengths are the unstrained crystal's, and the bare levels the strained film's.", "hse06_gap_eV": 0.41, "r2scan_rvv10_gap_without_spin_orbit_coupling_eV": 0.34, "spin_orbit_coupling_included": true, "bare_ionisation_energy_eV": 4.78, "bare_electron_affinity_eV": 4.37}, "fit": "4 cells of Te(10-10) on 3 of HfO₂(110), with [1-210] along [1-11], in 109.4 Å² and 252 atoms; the film is strained by +4.3% and −1.4% in the plane and −2.6% along its normal", "values": {"valence_offset_eV": 2.67, "conduction_offset_eV": -2.96, "work_of_separation_J_per_m2": 0.58, "shortest_distance_across_A": 2.07, "interface_dipole_eV": 0.34, "alignment": "straddling (type I), with the lower conduction edge in Te and the higher valence edge in Te"}, "standard_errors": {}, "definitions": {"valence_offset_eV": "The film's valence edge less the substrate's.", "conduction_offset_eV": "The film's conduction edge less the substrate's.", "work_of_separation_J_per_m2": "The energy to part the interface into two relaxed slabs, with the film still strained.", "shortest_distance_across_A": "The shortest distance between an atom of the substrate and one of the film.", "interface_dipole_eV": "How far joining raises the film's levels against the substrate's, from where a common vacuum level puts them."}, "search": ["the learned potential PET-MAD, with D3's dispersion, relaxed 32 placings of 2 pairs of endings, and has a work of separation of 0.62 J/m² for this one", "HfO₂ ends, before relaxing and in one cell of its face, in HfO₃, Hf at 0.4 Å, O at 0.9 Å, O at 1.3 Å", "Te ends, before relaxing and in one cell of its face, in Te, Te at 1.0 Å, Te at 2.1 Å", "Te is chiral, and the search may have laid it in either hand"], "other_endings": ["in the same DFT with HfO₂ ending in O, Hf₂O at 0.6 Å, O₂ at 0.9 Å, HfO₃ at 2.4 Å, which ranks 0.23 J/m² behind: valence offset +2.49 eV, conduction offset −3.14 eV, dipole +0.10 eV and work of separation 0.48 J/m², with a bare ionisation energy of 7.17 eV for HfO₂ and Te–O nearest across (its joined cell's furthest atom, of O, moved 0.41 Å)"], "bonding": "shortest distance across 2.07 Å (Te–O, the film's atom first); contacts within 1.17 times their covalent radii and 0.7 Å of both atoms' shortest: Te–O 0.9 per nm² at 2.07 Å, Te–Hf 4.6 per nm² at 3.03–3.49 Å", "structure": {"cell_A": [[5.037, 7.24, 0.0], [-10.074, 7.24, 0.0], [0.0, 0.0, 53.76]], "symbols": "O O O Hf Hf O O Hf Hf O O O O O O Hf Hf O O Hf Hf O O O O O O Hf Hf O O Hf Hf O O O O O O Hf Hf O O Hf Hf O O O O O O Hf Hf O O Hf Hf O O O O O O Hf Hf O O Hf Hf O O O O O O Hf Hf O O Hf Hf O O O O O O Hf Hf O O Hf Hf O O O O O O Hf Hf O O Hf Hf O O O O O O Hf Hf O O Hf Hf O O O O O O Hf Hf O O Hf Hf O O O O O O Hf Hf O O Hf Hf O O O O O O Hf Hf O O Hf Hf O O O O O O Hf Hf O O Hf Hf O O O O O O Hf Hf O O Hf Hf O O O Te Te Te Te Te Te Te Te Te Te Te Te Te Te Te Te Te Te Te Te Te Te Te Te Te Te Te Te Te Te Te Te Te Te Te Te Te Te Te Te Te Te Te Te Te Te Te Te Te Te Te Te Te Te Te Te Te Te Te Te Te Te Te Te Te Te Te Te Te Te Te Te", "substrate_atoms": 180, "positions_from_the_learned_potential_A": [[-3.82, 10.55, 6.99], [-1.64, 7.71, 7.02], [-1.22, 10.48, 7.16], [-5.0, 12.14, 7.43], [-5.1, 8.82, 7.46], [-9.23, 6.81, 7.51], [-6.81, 5.32, 8.32], [-2.51, 10.6, 8.74], [-7.53, 7.16, 8.76], [-3.76, 8.91, 9.09], [-4.29, 11.75, 9.19], [-1.22, 8.87, 9.2], [-8.82, 6.79, 10.56], [-1.81, 11.18, 10.61], [-6.3, 6.7, 10.7], [-5.02, 8.48, 10.88], [-5.06, 12.28, 11.02], [-4.33, 10.31, 11.47], [-1.82, 8.82, 11.92], [-7.55, 6.87, 12.42], [-2.52, 10.62, 12.55], [-3.78, 12.44, 12.7], [-4.34, 7.93, 12.77], [-6.29, 5.09, 12.81], [-3.78, 10.28, 14.21], [-1.82, 7.43, 14.25], [-1.26, 10.16, 14.32], [-5.03, 11.99, 14.47], [-5.03, 8.49, 14.6], [-4.34, 13.79, 15.1], [-6.86, 5.05, 15.53], [-2.52, 10.35, 16.04], [-7.55, 6.85, 16.17], [-3.78, 8.67, 16.31], [-4.34, 11.4, 16.39], [-1.26, 8.56, 16.42], [-8.81, 6.51, 17.83], [-1.82, 10.91, 17.86], [-6.29, 6.39, 17.94], [-5.03, 8.22, 18.08], [-5.03, 11.96, 18.21], [-4.33, 10.02, 18.69], [-1.81, 8.52, 19.17], [-7.56, 6.57, 19.64], [-2.5, 10.35, 19.77], [-3.78, 12.15, 19.93], [-4.33, 7.65, 20.02], [-6.29, 4.8, 20.06], [-3.74, 9.95, 21.42], [-6.79, 7.08, 21.46], [-1.25, 9.91, 21.54], [-5.0, 11.68, 21.83], [-5.02, 8.22, 21.88], [-4.3, 13.52, 22.31], [-1.67, 12.03, 23.02], [-2.53, 10.04, 23.2], [-7.58, 6.68, 23.26], [-3.75, 8.39, 23.48], [-4.14, 11.16, 23.55], [-1.29, 8.26, 23.62], [1.21, 3.31, 6.99], [-6.67, 7.71, 7.02], [-6.25, 10.48, 7.16], [0.03, 4.9, 7.43], [-0.06, 1.58, 7.46], [0.85, 6.81, 7.51], [3.27, 5.32, 8.32], [-7.55, 10.6, 8.74], [2.54, 7.16, 8.76], [-8.8, 8.91, 9.09], [0.75, 4.51, 9.19], [-6.26, 8.87, 9.2], [1.26, 6.79, 10.56], [-6.85, 11.18, 10.61], [3.78, 6.7, 10.7], [0.02, 1.24, 10.88], [-0.02, 5.04, 11.02], [0.7, 3.07, 11.47], [-6.86, 8.82, 11.92], [2.52, 6.87, 12.42], [-7.55, 10.62, 12.55], [1.26, 5.2, 12.7], [-9.38, 7.93, 12.77], [-6.29, 12.33, 12.81], [1.26, 3.04, 14.21], [-6.86, 7.43, 14.25], [-6.29, 10.16, 14.32], [0.0, 4.74, 14.47], [0.0, 1.25, 14.6], [0.69, 6.54, 15.1], [3.21, 5.05, 15.53], [-7.55, 10.35, 16.04], [2.52, 6.85, 16.17], [-8.81, 8.67, 16.31], [0.69, 4.16, 16.39], [-6.29, 8.56, 16.42], [1.26, 6.51, 17.83], [-6.86, 10.91, 17.86], [3.78, 6.39, 17.94], [0.0, 0.98, 18.08], [0.0, 4.72, 18.21], [0.7, 2.78, 18.71], [-6.84, 8.53, 19.16], [2.51, 6.57, 19.64], [-7.54, 10.35, 19.76], [1.25, 4.9, 19.91], [-9.34, 7.68, 20.03], [-6.3, 12.04, 20.06], [1.28, 2.82, 21.49], [3.27, 7.06, 21.47], [-6.29, 9.9, 21.53], [-0.01, 4.47, 21.77], [-0.02, 0.99, 21.89], [0.78, 6.24, 22.28], [-6.73, 11.99, 23.06], [-7.56, 10.01, 23.19], [2.54, 6.66, 23.3], [-8.78, 8.39, 23.44], [0.86, 3.89, 23.76], [-6.35, 8.32, 23.63], [-3.82, 3.31, 6.99], [3.4, 7.71, 7.02], [-1.22, 3.24, 7.16], [-5.0, 4.9, 7.43], [-0.06, 8.82, 7.46], [-4.19, 6.81, 7.51], [-1.77, 5.32, 8.32], [-2.51, 3.36, 8.74], [-2.5, 7.16, 8.76], [1.27, 8.91, 9.09], [-4.29, 4.51, 9.19], [-1.22, 1.63, 9.2], [-3.78, 6.79, 10.56], [-1.81, 3.94, 10.61], [-1.26, 6.7, 10.7], [0.02, 8.48, 10.88], [-5.06, 5.04, 11.02], [0.7, 10.31, 11.47], [-1.82, 1.58, 11.92], [-2.52, 6.87, 12.42], [-2.52, 3.38, 12.55], [-3.78, 5.2, 12.7], [0.69, 7.93, 12.77], [-1.26, 5.09, 12.81], [-3.78, 3.04, 14.21], [3.21, 7.43, 14.25], [-1.26, 2.92, 14.32], [-5.03, 4.74, 14.47], [0.0, 8.49, 14.6], [-4.34, 6.54, 15.1], [-1.82, 5.05, 15.53], [-2.52, 3.11, 16.04], [-2.52, 6.85, 16.17], [1.26, 8.67, 16.31], [-4.34, 4.16, 16.39], [-1.26, 1.32, 16.42], [-3.78, 6.51, 17.83], [-1.82, 3.67, 17.86], [-1.26, 6.39, 17.94], [0.0, 8.22, 18.08], [-5.03, 4.72, 18.21], [0.7, 10.02, 18.69], [3.23, 8.52, 19.17], [-2.54, 6.58, 19.63], [-2.52, 3.09, 19.76], [-3.77, 4.9, 19.93], [0.71, 7.65, 20.01], [-1.25, 4.79, 20.08], [-3.76, 2.73, 21.42], [-1.77, 7.04, 21.47], [-1.26, 2.67, 21.56], [-5.01, 4.45, 21.84], [-0.01, 8.21, 21.89], [-4.27, 6.29, 22.32], [-1.64, 4.79, 23.1], [-2.59, 2.8, 23.2], [-2.52, 6.68, 23.3], [1.31, 8.34, 23.43], [-4.18, 3.9, 23.6], [-1.28, 1.0, 23.65], [-0.05, 9.09, 46.77], [-5.83, 4.39, 45.91], [-3.46, 11.43, 44.83], [-3.93, 3.58, 42.97], [-2.13, 9.8, 42.01], [-7.32, 5.98, 41.0], [-0.18, 9.01, 39.22], [-5.91, 4.37, 38.24], [-3.54, 11.41, 37.23], [-3.96, 3.58, 35.45], [-2.13, 9.8, 34.48], [-7.32, 5.98, 33.46], [-0.18, 9.01, 31.69], [-5.91, 4.37, 30.71], [-3.53, 11.36, 29.79], [-3.71, 3.89, 27.66], [-2.4, 10.44, 26.4], [-7.29, 6.02, 26.24], [-5.09, 12.71, 46.77], [-0.8, 0.77, 45.91], [1.58, 7.81, 44.83], [-8.97, 7.2, 42.97], [2.91, 6.18, 42.01], [-2.29, 2.36, 41.0], [-5.22, 12.63, 39.22], [-0.87, 0.75, 38.24], [1.49, 7.79, 37.23], [-9.0, 7.2, 35.45], [2.91, 6.18, 34.48], [-2.29, 2.36, 33.46], [-5.22, 12.63, 31.69], [-0.87, 0.75, 30.71], [1.43, 7.81, 29.69], [-9.24, 7.11, 28.07], [2.84, 5.93, 26.67], [-2.19, 2.2, 26.13], [-2.57, 5.47, 46.77], [-3.31, 8.01, 45.91], [-5.98, 7.81, 44.83], [-1.41, 7.2, 42.97], [-4.65, 6.18, 42.01], [-4.8, 9.6, 41.0], [-2.7, 5.39, 39.22], [-3.39, 7.99, 38.24], [-6.06, 7.79, 37.23], [-1.44, 7.2, 35.45], [-4.65, 6.18, 34.48], [-4.8, 9.6, 33.46], [-2.7, 5.39, 31.69], [-3.39, 7.99, 30.71], [-6.04, 7.78, 29.73], [-0.92, 7.36, 27.25], [-3.4, 6.43, 26.46], [-5.06, 9.59, 25.93], [-7.6, 9.09, 46.77], [1.72, 4.39, 45.91], [-0.94, 4.19, 44.83], [-6.45, 10.83, 42.97], [0.39, 2.56, 42.01], [0.23, 5.98, 41.0], [-7.74, 9.01, 39.22], [1.65, 4.37, 38.24], [-1.03, 4.17, 37.23], [-6.48, 10.82, 35.45], [0.39, 2.56, 34.48], [0.23, 5.98, 33.46], [-7.74, 9.01, 31.69], [1.65, 4.37, 30.71], [-1.0, 4.17, 29.73], [-6.49, 10.7, 27.97], [0.5, 2.45, 26.91], [0.4, 5.32, 25.34]], "relaxed_positions_A": [[-3.82, 10.55, 6.99], [-1.64, 7.71, 7.02], [-1.22, 10.48, 7.16], [-5.0, 12.14, 7.43], [-5.1, 8.82, 7.46], [-9.23, 6.81, 7.51], [-6.81, 5.32, 8.32], [-2.51, 10.6, 8.74], [-7.53, 7.16, 8.76], [-3.76, 8.91, 9.09], [-4.29, 11.75, 9.19], [-1.22, 8.87, 9.2], [-8.82, 6.79, 10.56], [-1.81, 11.18, 10.61], [-6.3, 6.7, 10.7], [-5.02, 8.48, 10.88], [-5.06, 12.28, 11.02], [-4.33, 10.31, 11.47], [-1.82, 8.82, 11.92], [-7.55, 6.87, 12.42], [-2.52, 10.62, 12.55], [-3.78, 12.44, 12.7], [-4.34, 7.93, 12.77], [-6.29, 5.09, 12.81], [-3.78, 10.28, 14.21], [-1.82, 7.43, 14.25], [-1.26, 10.16, 14.32], [-5.03, 11.99, 14.47], [-5.03, 8.49, 14.6], [-4.34, 13.79, 15.1], [-6.86, 5.05, 15.53], [-2.52, 10.35, 16.04], [-7.55, 6.85, 16.17], [-3.78, 8.67, 16.31], [-4.34, 11.4, 16.39], [-1.26, 8.56, 16.42], [-8.81, 6.51, 17.83], [-1.82, 10.91, 17.86], [-6.29, 6.39, 17.94], [-5.03, 8.22, 18.08], [-5.03, 11.96, 18.21], [-4.34, 10.02, 18.7], [-1.82, 8.52, 19.16], [-7.56, 6.57, 19.64], [-2.5, 10.34, 19.77], [-3.78, 12.15, 19.94], [-4.34, 7.64, 20.01], [-6.29, 4.8, 20.06], [-3.74, 9.94, 21.41], [-6.79, 7.08, 21.46], [-1.24, 9.9, 21.54], [-5.0, 11.67, 21.81], [-5.02, 8.21, 21.88], [-4.31, 13.52, 22.32], [-1.69, 12.02, 23.01], [-2.53, 10.04, 23.19], [-7.59, 6.66, 23.26], [-3.74, 8.38, 23.48], [-4.16, 11.13, 23.54], [-1.29, 8.25, 23.62], [1.21, 3.31, 6.99], [-6.67, 7.71, 7.02], [-6.25, 10.48, 7.16], [0.03, 4.9, 7.43], [-0.06, 1.58, 7.46], [0.85, 6.81, 7.51], [3.27, 5.32, 8.32], [-7.55, 10.6, 8.74], [2.54, 7.16, 8.76], [-8.8, 8.91, 9.09], [0.75, 4.51, 9.19], [-6.26, 8.87, 9.2], [1.26, 6.79, 10.56], [-6.85, 11.18, 10.61], [3.78, 6.7, 10.7], [0.02, 1.24, 10.88], [-0.02, 5.04, 11.02], [0.7, 3.07, 11.47], [-6.86, 8.82, 11.92], [2.52, 6.87, 12.42], [-7.55, 10.62, 12.55], [1.26, 5.2, 12.7], [-9.38, 7.93, 12.77], [-6.29, 12.33, 12.81], [1.26, 3.04, 14.21], [-6.86, 7.43, 14.25], [-6.29, 10.16, 14.32], [0.0, 4.74, 14.47], [0.0, 1.25, 14.6], [0.69, 6.54, 15.1], [3.21, 5.05, 15.53], [-7.55, 10.35, 16.04], [2.52, 6.85, 16.17], [-8.81, 8.67, 16.31], [0.69, 4.16, 16.39], [-6.29, 8.56, 16.42], [1.26, 6.51, 17.83], [-6.86, 10.91, 17.86], [3.78, 6.39, 17.94], [0.0, 0.98, 18.08], [0.0, 4.72, 18.21], [0.69, 2.78, 18.72], [-6.86, 8.53, 19.15], [2.51, 6.56, 19.63], [-7.54, 10.34, 19.76], [1.25, 4.91, 19.91], [-9.35, 7.68, 20.03], [-6.31, 12.03, 20.06], [1.28, 2.84, 21.51], [3.27, 7.07, 21.45], [-6.29, 9.88, 21.52], [-0.02, 4.48, 21.74], [-0.02, 0.99, 21.89], [0.77, 6.23, 22.29], [-6.74, 11.98, 23.02], [-7.54, 10.0, 23.18], [2.55, 6.66, 23.27], [-8.77, 8.39, 23.42], [0.88, 3.91, 23.8], [-6.34, 8.31, 23.63], [-3.82, 3.31, 6.99], [3.4, 7.71, 7.02], [-1.22, 3.24, 7.16], [-5.0, 4.9, 7.43], [-0.06, 8.82, 7.46], [-4.19, 6.81, 7.51], [-1.77, 5.32, 8.32], [-2.51, 3.36, 8.74], [-2.5, 7.16, 8.76], [1.27, 8.91, 9.09], [-4.29, 4.51, 9.19], [-1.22, 1.63, 9.2], [-3.78, 6.79, 10.56], [-1.81, 3.94, 10.61], [-1.26, 6.7, 10.7], [0.02, 8.48, 10.88], [-5.06, 5.04, 11.02], [0.7, 10.31, 11.47], [-1.82, 1.58, 11.92], [-2.52, 6.87, 12.42], [-2.52, 3.38, 12.55], [-3.78, 5.2, 12.7], [0.69, 7.93, 12.77], [-1.26, 5.09, 12.81], [-3.78, 3.04, 14.21], [3.21, 7.43, 14.25], [-1.26, 2.92, 14.32], [-5.03, 4.74, 14.47], [0.0, 8.49, 14.6], [-4.34, 6.54, 15.1], [-1.82, 5.05, 15.53], [-2.52, 3.11, 16.04], [-2.52, 6.85, 16.17], [1.26, 8.67, 16.31], [-4.34, 4.16, 16.39], [-1.26, 1.32, 16.42], [-3.78, 6.51, 17.83], [-1.82, 3.67, 17.86], [-1.26, 6.39, 17.94], [0.0, 8.22, 18.08], [-5.03, 4.72, 18.21], [0.7, 10.02, 18.7], [3.22, 8.52, 19.16], [-2.54, 6.58, 19.63], [-2.52, 3.08, 19.76], [-3.77, 4.9, 19.92], [0.7, 7.64, 20.01], [-1.26, 4.79, 20.07], [-3.76, 2.73, 21.41], [-1.78, 7.03, 21.47], [-1.26, 2.67, 21.55], [-5.01, 4.45, 21.83], [-0.01, 8.21, 21.89], [-4.27, 6.28, 22.33], [-1.63, 4.78, 23.11], [-2.6, 2.8, 23.2], [-2.52, 6.67, 23.3], [1.32, 8.34, 23.41], [-4.18, 3.9, 23.59], [-1.27, 0.98, 23.64], [-0.1, 9.02, 46.76], [-5.88, 4.32, 45.89], [-3.51, 11.36, 44.82], [-3.98, 3.51, 42.96], [-2.18, 9.73, 42.0], [-7.37, 5.91, 40.99], [-0.23, 8.94, 39.21], [-5.96, 4.3, 38.23], [-3.6, 11.34, 37.22], [-4.01, 3.51, 35.44], [-2.18, 9.73, 34.46], [-7.37, 5.91, 33.45], [-0.23, 8.94, 31.67], [-5.96, 4.3, 30.7], [-3.59, 11.31, 29.74], [-3.74, 3.8, 27.69], [-2.37, 10.33, 26.45], [-7.31, 6.0, 26.22], [-5.14, 12.64, 46.76], [-0.85, 0.7, 45.89], [1.53, 7.74, 44.82], [-9.02, 7.13, 42.96], [2.86, 6.11, 42.0], [-2.34, 2.29, 40.99], [-5.27, 12.56, 39.21], [-0.92, 0.68, 38.23], [1.44, 7.72, 37.22], [-9.05, 7.13, 35.44], [2.86, 6.11, 34.46], [-2.34, 2.29, 33.45], [-5.27, 12.56, 31.67], [-0.92, 0.68, 30.7], [1.39, 7.71, 29.7], [-9.24, 7.03, 28.06], [2.84, 5.75, 26.62], [-2.25, 2.1, 26.13], [-2.62, 5.4, 46.76], [-3.37, 7.94, 45.89], [-6.03, 7.74, 44.82], [-1.47, 7.13, 42.96], [-4.7, 6.11, 42.0], [-4.86, 9.53, 40.99], [-2.75, 5.32, 39.21], [-3.44, 7.92, 38.23], [-6.11, 7.72, 37.22], [-1.49, 7.13, 35.44], [-4.7, 6.11, 34.46], [-4.86, 9.53, 33.45], [-2.75, 5.32, 31.67], [-3.44, 7.92, 30.7], [-6.1, 7.7, 29.73], [-1.08, 7.35, 27.29], [-3.54, 6.35, 26.52], [-5.01, 9.52, 25.88], [-7.66, 9.02, 46.76], [1.67, 4.32, 45.89], [-0.99, 4.12, 44.82], [-6.5, 10.75, 42.96], [0.34, 2.49, 42.0], [0.18, 5.91, 40.99], [-7.79, 8.94, 39.21], [1.6, 4.3, 38.23], [-1.08, 4.1, 37.22], [-6.53, 10.75, 35.44], [0.34, 2.49, 34.46], [0.18, 5.91, 33.45], [-7.79, 8.94, 31.67], [1.6, 4.3, 30.7], [-1.06, 4.11, 29.69], [-6.53, 10.52, 27.96], [0.44, 2.37, 26.96], [0.4, 5.22, 25.33]], "largest_force_eV_per_A": 0.029}, "notes_on_the_results": {"warnings": ["The joined cell has rearranged, moving an atom of Te in Te by 1.2 Å, and another search could end elsewhere."]}, "run_times": ["structure search with the learned potential PET-MAD and D3 (252 atoms): 711 s on 16 vCPUs (AMD EPYC).", "r²SCAN+rVV10 potentials and edges of a bulk crystal in our DFT code, 2 runs (3 to 12 atoms): 4 to 10 s each on 16 vCPUs (AMD EPYC, Intel Xeon).", "HSE06 band edges of a bulk crystal in our DFT code, 2 runs (3 to 12 atoms): 7 to 11 s each on 16 vCPUs (AMD EPYC).", "r²SCAN+rVV10 relaxation of a slab in our DFT code, 5 runs (72 to 252 atoms): 70 to 2,602 s each on 16 vCPUs (AMD EPYC, Intel Xeon).", "r²SCAN+rVV10 single point of a slab in our DFT code, 2 runs (252 atoms): 415 to 752 s each on 60 vCPUs (AMD EPYC, Intel Xeon).", "r²SCAN+rVV10 single point of a slab in our DFT code, 3 runs (72 to 180 atoms): 30 to 309 s each on 16 vCPUs (AMD EPYC)."]}